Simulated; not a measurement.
{"material": "P6₃/m Si₃N₄(0001) on P-3m1 CaI₂(0001)", "family": "junctions of semiconductors and insulators", "design": {"substrate": "CaI2", "film": "Si3N4", "fit": 1}, "method": "One abrupt interface between two stoichiometric slabs in vacuum, at 0 K, with the film strained to the substrate. Indices are on the axes of each space group's standard setting. Each crystal was relaxed beforehand in r²SCAN+rVV10 in VASP. The learned potential PET-MAD ranked its faces and endings, and with D3 chose the arrangement, and but for magnetic metals and some other magnets set the film's thinning and inner displacements and each slab's far face, which DFT holds as they are. r²SCAN+rVV10 in our DFT code (PAW, 480 eV, dipole correction) relaxed up to 6 Å on each side of the interface, and the same atoms of each slab alone, for up to three pairs of endings. The values are those of the pair with the highest work of separation less the cost of its two cuts, which is the potential's less what the bare slabs gain in DFT. Band edges are those of the unstrained bulk crystals in HSE06, plus any spin–orbit shift from r²SCAN in VASP, lined up by the atoms' potentials in each slab's middle, and followed to the interface along any field there.", "check_against_measurements": {"summary": "The valence offsets were compared with published measurements on 103 pairs, whatever face was measured, and the conduction offsets on 40, many of them derived from measured gaps. They were 0.91 and 0.93 eV off (root mean square). Half of the valence offsets were within 0.38 eV, but 19 missed by over 1 eV, and the worst by 3.9 eV. Sorted afterwards, those with a face that is said to be made neutral by a partly filled plane, or with a warning of a field, did no better than predicting no change, and those with a gap of over 6 eV were about 1.2 eV off. The work and the dipole are unchecked. About a fifth of the library was added after this comparison: most of its magnets, ordered alloys and semimetals, every crystal of over 24 atoms, and those with Pr, Nd or a noble gas.", "properties": {"valence offset": {"bar": "missed, with a mean error in a change of 0.92 eV, against a bar of 0.35 and 1.76 for predicting no change", "least_change_taken_as_resolved": "0.95 eV"}, "conduction offset": {"bar": "missed, with a mean error in a change of 0.70 eV, against a bar of 0.35 and 1.42 for predicting no change", "least_change_taken_as_resolved": "0.95 eV"}}}, "warnings": ["Nothing tests how far the two crystals would react in time, or whether this interface could be grown. Other faces, endings or oxygen contents can give very different values."], "substrate": {"formula": "CaI2", "space_group": "P-3m1", "lattice_lengths_A": [4.473, 4.473, 6.988], "face": "(0001)", "cells_in_the_ending": 1, "outer_planes_before_relaxing": "I, Ca at 1.8 Å", "on_the_relaxed_bare_face": "each element's outermost atom lies at a depth of 0.0 Å for I and 1.8 Å for Ca", "hse06_gap_eV": 4.28, "r2scan_rvv10_gap_without_spin_orbit_coupling_eV": 3.91, "spin_orbit_coupling_included": true, "bare_ionisation_energy_eV": 6.77, "bare_electron_affinity_eV": 2.49}, "film": {"formula": "Si3N4", "space_group": "P6_3/m", "lattice_lengths_A": [7.597, 7.597, 2.903], "face": "(0001)", "cells_in_the_ending": 1, "outer_planes_before_relaxing": "Si₃N₄, Si₃N₄ at 1.5 Å, Si₃N₄ at 2.9 Å", "on_the_relaxed_bare_face": "each element's outermost atom lies at a depth of 0.0 Å for N and 0.4 Å for Si", "note": "The lattice lengths are the unstrained crystal's, and the bare levels the strained film's.", "hse06_gap_eV": 5.79, "r2scan_rvv10_gap_without_spin_orbit_coupling_eV": 4.97, "spin_orbit_coupling_included": false, "bare_ionisation_energy_eV": 6.91, "bare_electron_affinity_eV": 1.12}, "fit": "1 cell of Si₃N₄(0001) on 3 of CaI₂(0001), with [11-20] along [1-100], in 52.0 Å² and 118 atoms; the film is strained by +2.0% and +2.0% in the plane and −0.6% along its normal", "values": {"valence_offset_eV": 1.64, "conduction_offset_eV": 3.15, "work_of_separation_J_per_m2": 0.46, "shortest_distance_across_A": 2.89, "interface_dipole_eV": 1.78, "alignment": "staggered (type II), with the lower conduction edge in CaI₂ and the higher valence edge in Si₃N₄"}, "standard_errors": {}, "definitions": {"valence_offset_eV": "The film's valence edge less the substrate's.", "conduction_offset_eV": "The film's conduction edge less the substrate's.", "work_of_separation_J_per_m2": "The energy to part the interface into two relaxed slabs, with the film still strained.", "shortest_distance_across_A": "The shortest distance between an atom of the substrate and one of the film.", "interface_dipole_eV": "How far joining raises the film's levels against the substrate's, from where a common vacuum level puts them."}, "search": ["the learned potential PET-MAD, with D3's dispersion, relaxed 32 placings, and has a work of separation of 0.46 J/m² for this one", "CaI₂ ends, before relaxing and in one cell of its face, in I, Ca at 1.8 Å", "Si₃N₄ ends, before relaxing and in one cell of its face, in Si₃N₄, Si₃N₄ at 1.5 Å, Si₃N₄ at 2.9 Å"], "other_endings": [], "bonding": "shortest distance across 2.89 Å (Si–I, the film's atom first); contacts within 1.17 times their covalent radii and 0.7 Å of both atoms' shortest: Si–I 5.8 per nm² at 2.89 Å", "structure": {"cell_A": [[0.0, 7.747, 0.0], [-6.709, -3.873, 0.0], [0.0, 0.0, 50.4]], "symbols": "I Ca I I Ca I I Ca I I Ca I I Ca I I Ca I I Ca I I Ca I I Ca I Si Si Si N N N N Si Si Si N N N N Si Si Si N N N N Si Si Si N N N N Si Si Si N N N N Si Si Si N N N N Si Si Si N N N N Si Si Si N N N N Si Si Si N N N N Si Si Si N N N N Si Si Si N N N N Si Si Si N N N N Si Si Si N N N N", "substrate_atoms": 27, "positions_from_the_learned_potential_A": [[-2.24, 1.29, 6.59], [-4.48, -0.0, 8.35], [-4.47, 2.58, 10.13], [-2.24, 1.29, 13.59], [-4.47, -0.0, 15.37], [-4.47, 2.58, 17.15], [-2.23, 1.31, 20.53], [-4.49, 0.05, 22.26], [-4.45, 2.61, 24.03], [-4.47, 5.16, 6.59], [-0.0, 7.74, 8.35], [-0.0, 2.58, 10.13], [-4.47, -2.58, 13.59], [0.0, 0.0, 15.37], [0.0, 2.58, 17.15], [-4.47, -2.58, 20.58], [-0.02, 7.73, 22.27], [-6.7, -1.3, 24.03], [-0.0, 5.16, 6.59], [-2.24, 3.87, 8.35], [-2.24, -1.29, 10.13], [-6.71, 1.29, 13.59], [-2.24, 3.87, 15.37], [-2.24, 6.46, 17.15], [-0.0, 5.18, 20.5], [-2.19, 3.89, 22.27], [-2.27, -1.27, 24.03], [-5.02, 1.25, 43.37], [-0.8, 6.68, 43.37], [-0.9, 3.74, 43.37], [-0.0, 5.18, 43.81], [-4.26, -0.13, 43.63], [-6.69, -3.59, 43.63], [-2.47, 3.78, 43.63], [-6.21, -2.75, 42.26], [-3.45, 3.77, 42.26], [-3.77, -0.97, 42.26], [-4.47, -2.56, 42.22], [-0.18, 2.77, 42.17], [-4.53, 2.36, 42.17], [-2.0, 6.54, 42.17], [-4.94, 1.48, 40.7], [-1.04, 6.63, 40.7], [-0.73, 3.57, 40.7], [-0.0, 5.18, 40.77], [-4.2, -0.1, 40.75], [-0.03, 0.32, 40.75], [-2.48, 3.72, 40.75], [-6.21, -2.76, 39.3], [-3.43, 3.77, 39.3], [-3.78, -0.96, 39.3], [-4.47, -2.56, 39.3], [-0.22, 2.72, 39.29], [-4.47, 2.35, 39.29], [-2.03, -1.14, 39.29], [-4.97, 1.51, 37.85], [-1.05, 6.59, 37.85], [-0.7, 3.57, 37.85], [-0.0, 5.18, 37.85], [-4.25, -0.09, 37.85], [-0.02, 0.27, 37.85], [-2.44, 3.75, 37.85], [-6.22, -2.77, 36.41], [-3.42, 3.77, 36.41], [-3.78, -0.95, 36.41], [-4.47, -2.56, 36.41], [-0.23, 2.71, 36.41], [-4.45, 2.35, 36.41], [-2.03, -1.13, 36.41], [-4.97, 1.51, 34.97], [-1.05, 6.59, 34.97], [-0.7, 3.57, 34.97], [-0.0, 5.18, 34.97], [-4.25, -0.09, 34.97], [-0.02, 0.27, 34.97], [-2.44, 3.75, 34.97], [-6.22, -2.77, 33.53], [-3.42, 3.77, 33.53], [-3.78, -0.95, 33.53], [-4.47, -2.56, 33.53], [-0.23, 2.71, 33.53], [-4.45, 2.35, 33.53], [-2.03, -1.13, 33.53], [-4.97, 1.51, 32.08], [-1.05, 6.59, 32.08], [-0.7, 3.57, 32.08], [-0.0, 5.18, 32.08], [-4.25, -0.09, 32.08], [-0.02, 0.27, 32.09], [-2.44, 3.75, 32.08], [-6.22, -2.77, 30.64], [-3.43, 3.77, 30.64], [-3.78, -0.96, 30.64], [-4.47, -2.56, 30.64], [-0.22, 2.71, 30.65], [-4.46, 2.35, 30.65], [-2.03, -1.13, 30.65], [-4.95, 1.49, 29.23], [-1.04, 6.61, 29.23], [-0.72, 3.57, 29.23], [-0.0, 5.18, 29.18], [-4.22, -0.1, 29.2], [-0.02, 0.29, 29.2], [-2.47, 3.73, 29.2], [-6.21, -2.78, 27.69], [-3.42, 3.79, 27.69], [-3.79, -0.96, 27.69], [-4.48, -2.56, 27.7], [-0.18, 2.74, 27.78], [-4.51, 2.38, 27.78], [-2.03, 6.55, 27.78], [-5.0, 1.33, 26.53], [-0.87, 6.66, 26.53], [-0.84, 3.69, 26.53], [-0.0, 5.18, 26.19], [-4.27, -0.09, 26.33], [-0.01, 0.25, 26.33], [-2.44, 3.77, 26.33]], "relaxed_positions_A": [[-2.24, 1.29, 6.59], [-4.48, -0.0, 8.35], [-4.47, 2.58, 10.13], [-2.24, 1.29, 13.59], [-4.47, 0.0, 15.37], [-4.47, 2.58, 17.15], [-2.24, 1.31, 20.53], [-4.49, 0.05, 22.3], [-4.45, 2.63, 24.02], [-4.47, 5.16, 6.59], [-0.0, 7.74, 8.35], [-0.0, 2.58, 10.13], [-4.47, -2.58, 13.59], [0.0, 0.0, 15.37], [0.0, 2.58, 17.15], [-4.47, -2.57, 20.58], [-0.02, 7.73, 22.3], [-6.69, -1.32, 24.02], [-0.0, 5.16, 6.59], [-2.24, 3.87, 8.35], [-2.24, -1.29, 10.13], [-6.71, 1.29, 13.59], [-2.24, 3.87, 15.37], [-2.24, 6.46, 17.15], [-0.0, 5.18, 20.5], [-2.19, 3.89, 22.3], [-2.28, -1.27, 24.02], [-5.02, 1.25, 43.39], [-0.8, 6.68, 43.39], [-0.9, 3.74, 43.39], [-0.0, 5.18, 43.84], [-4.26, -0.13, 43.65], [-6.69, -3.59, 43.66], [-2.47, 3.78, 43.66], [-6.21, -2.75, 42.29], [-3.45, 3.77, 42.29], [-3.77, -0.97, 42.29], [-4.47, -2.56, 42.24], [-0.18, 2.77, 42.19], [-4.53, 2.36, 42.19], [-2.0, 6.54, 42.19], [-4.94, 1.48, 40.72], [-1.04, 6.63, 40.72], [-0.73, 3.57, 40.72], [-0.0, 5.18, 40.79], [-4.2, -0.1, 40.77], [-0.03, 0.31, 40.77], [-2.48, 3.72, 40.77], [-6.21, -2.76, 39.32], [-3.43, 3.77, 39.32], [-3.78, -0.96, 39.32], [-4.47, -2.56, 39.32], [-0.22, 2.72, 39.31], [-4.47, 2.35, 39.31], [-2.03, -1.14, 39.31], [-4.97, 1.51, 37.88], [-1.05, 6.59, 37.88], [-0.7, 3.57, 37.88], [-0.0, 5.18, 37.87], [-4.25, -0.09, 37.88], [-0.02, 0.27, 37.88], [-2.44, 3.75, 37.88], [-6.22, -2.77, 36.43], [-3.42, 3.77, 36.43], [-3.78, -0.95, 36.43], [-4.47, -2.56, 36.43], [-0.23, 2.71, 36.43], [-4.45, 2.35, 36.43], [-2.03, -1.13, 36.43], [-4.97, 1.51, 34.99], [-1.05, 6.59, 34.99], [-0.7, 3.57, 34.99], [-0.0, 5.18, 34.99], [-4.25, -0.09, 34.99], [-0.02, 0.27, 34.99], [-2.44, 3.75, 34.99], [-6.22, -2.77, 33.55], [-3.42, 3.77, 33.55], [-3.78, -0.95, 33.55], [-4.47, -2.56, 33.55], [-0.23, 2.71, 33.55], [-4.45, 2.35, 33.55], [-2.03, -1.13, 33.55], [-4.97, 1.51, 32.11], [-1.05, 6.59, 32.11], [-0.7, 3.57, 32.11], [-0.0, 5.18, 32.11], [-4.25, -0.09, 32.11], [-0.02, 0.27, 32.11], [-2.44, 3.75, 32.11], [-6.22, -2.77, 30.66], [-3.43, 3.78, 30.66], [-3.78, -0.96, 30.66], [-4.47, -2.56, 30.66], [-0.22, 2.71, 30.67], [-4.46, 2.35, 30.67], [-2.03, -1.14, 30.67], [-4.95, 1.49, 29.24], [-1.04, 6.61, 29.24], [-0.72, 3.57, 29.24], [-0.0, 5.18, 29.19], [-4.22, -0.1, 29.21], [-0.03, 0.3, 29.21], [-2.47, 3.73, 29.21], [-6.21, -2.77, 27.7], [-3.42, 3.78, 27.7], [-3.79, -0.96, 27.7], [-4.47, -2.56, 27.71], [-0.19, 2.74, 27.79], [-4.5, 2.37, 27.79], [-2.03, 6.56, 27.79], [-5.0, 1.33, 26.53], [-0.87, 6.65, 26.53], [-0.84, 3.69, 26.53], [-0.0, 5.18, 26.19], [-4.27, -0.1, 26.33], [-0.01, 0.25, 26.33], [-2.44, 3.77, 26.33]], "largest_force_eV_per_A": 0.035}, "run_times": ["structure search with the learned potential PET-MAD and D3 (118 atoms): 362 s on 16 vCPUs (AMD EPYC).", "r²SCAN+rVV10 potentials and edges of a bulk crystal in our DFT code, 2 runs (3 to 14 atoms): 3 to 7 s each on 16 vCPUs (AMD EPYC).", "HSE06 band edges of a bulk crystal in our DFT code, 2 runs (3 to 14 atoms): 5 to 12 s each on 16 vCPUs (AMD EPYC).", "r²SCAN+rVV10 relaxation of a slab in our DFT code, 3 runs (27 to 118 atoms): 22 to 566 s each on 16 vCPUs (AMD EPYC, Intel Xeon).", "r²SCAN+rVV10 single point of a slab in our DFT code, 3 runs (27 to 118 atoms): 13 to 197 s each on 16 vCPUs (AMD EPYC, Intel Xeon)."]}